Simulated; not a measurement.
{"series": "Wet etching by OH⁻ with N(CH₃)₄⁺, with 3 further water molecules: MH with three M′H₃ groups, one of which leaves", "what_changes": "the elements M and M′", "about": "These values are gathered from the members' own records, and the series may have further members that aren't given here. A pair of members is compared in the methods that have both. The methods disagree on it if two put it in opposite orders, each by more than any stated margin, and it's otherwise too close to tell if one is within that margin. Signs are counted likewise. A percentage is null where the mean size is within the margin. Agreement between methods doesn't show that they're right.", "quantities": [{"quantity": "the free-energy barrier at 25 °C, in kJ/mol, as the largest rise from the separate reactants, their complex or an intermediate", "methods_and_checks": ["Each cluster is a free molecule, whose name gives the bond that breaks after a dash, or as atoms 1 and 2 of its SMILES, and one step's rate isn't a film's etch rate. The functionals' values are def2-TZVPD single points by PySCF 2.15.1, in SMD water unless another continuum is named, on B3LYP-D4's structures, which a learned potential proposed, and with B3LYP-D4's vibrations. Any CCSD(T) is Psi4 1.11's DLPNO, with MP2's correction to the basis limit and ωB97M-V's solvation. The separate reactants are the cluster alone, and the etchant with its waters, each at 1 mol/L but for water, which is pure. Every method's barrier is along the path whose top is the lowest found by ωB97M-V, though it may start from a minimum beside that path, and every method's highest free energy is on that same path, which needn't be the lowest by the other methods. These calculations missed their check against measurements. ωB97M-V's barriers are 13 kJ/mol (17%) off on average for molecules in water, and order 49 of 53 clearly different pairs rightly, but its differences are about as far off as the measured ones are large. Against films' etch rates it's 27 kJ/mol (30%) off for Si, Ge and their compounds, and 44 (54%) too low for metals' oxides. It orders only 24 of 35 clear pairs of films rightly, and wrongly makes nitride faster than silica in dilute HF, and Ge slower than Si in H₂O₂.", "Water's own path also runs in such a bath, so a barrier above water's doesn't mean that this etchant slows the step.", "The etchant's parts start together, and the cost of bringing them together from a dilute bath is left out."], "members": [{"member": "SiH(SiH₃)₂–SiH₃", "note": "Associative. Its zero leaves out the coming together of C₄H₁₂N⁺ and OH⁻ from a dilute bath, whose free energy is +6 kJ/mol by ωB97M-V at 1 mol/L, from three waters round each.", "ωB97M-V": 52.0, "PBE0-D3(BJ)": 60.2, "r²SCAN-D4": 61.6, "LC-ωPBE-D3(BJ)": 72.5, "ωB97M-V in C-PCM": 37.6}, {"member": "SiH(GeH₃)₂–GeH₃", "note": "Associative. Its zero leaves out the coming together of C₄H₁₂N⁺ and OH⁻ from a dilute bath, whose free energy is +6 kJ/mol by ωB97M-V at 1 mol/L, from three waters round each.", "ωB97M-V": 47.1, "PBE0-D3(BJ)": 52.1, "r²SCAN-D4": 51.6, "LC-ωPBE-D3(BJ)": 53.1}, {"member": "GeH(SiH₃)₂–SiH₃", "note": "Direct. Its zero leaves out the coming together of C₄H₁₂N⁺ and OH⁻ from a dilute bath, whose free energy is +6 kJ/mol by ωB97M-V at 1 mol/L, from three waters round each. Its record lists a doubt.", "ωB97M-V": 119.3, "PBE0-D3(BJ)": 115.9, "r²SCAN-D4": 119.3, "LC-ωPBE-D3(BJ)": 127.9, "ωB97M-V in C-PCM": 115.2}, {"member": "GeH(GeH₃)₂–GeH₃", "note": "Direct. Its zero leaves out the coming together of C₄H₁₂N⁺ and OH⁻ from a dilute bath, whose free energy is +6 kJ/mol by ωB97M-V at 1 mol/L, from three waters round each.", "ωB97M-V": 103.8, "PBE0-D3(BJ)": 100.9, "r²SCAN-D4": 96.0, "LC-ωPBE-D3(BJ)": 110.3, "ωB97M-V in C-PCM": 97.2}]}, {"quantity": "the path's highest free energy above the separate reactants at 25 °C, in kJ/mol", "methods_and_checks": ["Each cluster is a free molecule, whose name gives the bond that breaks after a dash, or as atoms 1 and 2 of its SMILES, and one step's rate isn't a film's etch rate. The functionals' values are def2-TZVPD single points by PySCF 2.15.1, in SMD water unless another continuum is named, on B3LYP-D4's structures, which a learned potential proposed, and with B3LYP-D4's vibrations. Any CCSD(T) is Psi4 1.11's DLPNO, with MP2's correction to the basis limit and ωB97M-V's solvation. The separate reactants are the cluster alone, and the etchant with its waters, each at 1 mol/L but for water, which is pure. Every method's barrier is along the path whose top is the lowest found by ωB97M-V, though it may start from a minimum beside that path, and every method's highest free energy is on that same path, which needn't be the lowest by the other methods. These calculations missed their check against measurements. ωB97M-V's barriers are 13 kJ/mol (17%) off on average for molecules in water, and order 49 of 53 clearly different pairs rightly, but its differences are about as far off as the measured ones are large. Against films' etch rates it's 27 kJ/mol (30%) off for Si, Ge and their compounds, and 44 (54%) too low for metals' oxides. It orders only 24 of 35 clear pairs of films rightly, and wrongly makes nitride faster than silica in dilute HF, and Ge slower than Si in H₂O₂.", "Water's own path also runs in such a bath, so a barrier above water's doesn't mean that this etchant slows the step.", "The etchant's parts start together, and the cost of bringing them together from a dilute bath is left out."], "members": [{"member": "SiH(SiH₃)₂–SiH₃", "ωB97M-V": 52.0, "PBE0-D3(BJ)": 60.2, "r²SCAN-D4": 61.6, "LC-ωPBE-D3(BJ)": 72.5, "ωB97M-V in C-PCM": 37.6}, {"member": "SiH(GeH₃)₂–GeH₃", "ωB97M-V": 47.1, "PBE0-D3(BJ)": 52.1, "r²SCAN-D4": 51.6, "LC-ωPBE-D3(BJ)": 53.1}, {"member": "GeH(SiH₃)₂–SiH₃", "ωB97M-V": 119.3, "PBE0-D3(BJ)": 115.9, "r²SCAN-D4": 119.3, "LC-ωPBE-D3(BJ)": 127.9, "ωB97M-V in C-PCM": 115.2}, {"member": "GeH(GeH₃)₂–GeH₃", "ωB97M-V": 103.8, "PBE0-D3(BJ)": 100.9, "r²SCAN-D4": 96.0, "LC-ωPBE-D3(BJ)": 110.3, "ωB97M-V in C-PCM": 97.2}]}]}